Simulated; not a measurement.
{"property": "cleavage", "host": "AlP", "host_structure": "zinc-blende", "plane": "(1 0 0)", "series": ["The cleavage of zinc-blende AlP", "The cleavage of zinc-blende crystals on (1 0 0)"], "definition": "The work of separation is the energy to part the crystal at a cut, per unit area, and so is the sum of the two new faces' energies. The rigid one moves the two sides apart with no atom relaxed, and the traction is its slope with the opening. The cut is the one with the lowest relaxed work that was found in the plane's own cell, and the lowest work also counts any wider cell that was searched. Griffith's toughness is the stress intensity at which a sharp mode-I crack on this plane releases the lowest work, by anisotropic elasticity in plane strain. It is given as a range over the directions of the crack's front. It leaves out lattice trapping and plastic flow, so a ductile metal's real toughness is far higher. The z axis is the plane's normal, so a slab's upper face is (1 0 0).", "method": "r²SCAN in VASP 6.6.1 (a patched build), on 14 atoms that are 19.2 Å thick, in a cell of 3.87 × 3.87 Å, with about 12.5 Å of vacuum once they're apart. The learned potential PET-MAD ranked 1 cut of the plane's own cell, and searched the lowest for other forms, in 58 relaxations from shakes and bursts of heat. It searched 3 doubled cells and the 2×2 one likewise, for reconstructions and stepped cuts, in 6298 more. r²SCAN then relaxed the starts that are listed, and every value and structure here is DFT's. No atom was added or removed, and a reconstruction of a longer period would be missed. Proposed forms in which a layer peels off were left out, since in a metastable crystal they begin another phase. So were clean faces on which the search's heat or hard shakes had put an atom on another element's site, or sunk one metal below another, which takes diffusion. The slab's middle, with 4 of its atoms, was held as in the crystal. The rest was relaxed on 36 k-points, and the energy is on 98 k-points, with Gaussian smearing of 0.1 eV and, where its faces differ, a dipole correction. A relaxation had that only if the slab has a gap and its two vacuum levels differ by over 1 eV. The closed cell has the same points in the plane, and its cut was opened by lengthening its third vector, with fewer points along that as it opens. All values are from plane waves to 600 eV and the PAW datasets Al and P_h. Stresses were corrected for the basis's Pulay stress. Moments, parallel on each face, were tried on the atoms that lose bonds, in the rigid cut and in any low slab with a gap under 0.6 eV. A magnetic state is given if it's over 4 meV lower, so where moments are just setting in, a traction can be too high by a few per cent of the peak. PBEsol and r²SCAN+rVV10 repeated the key energies, and the traction at r²SCAN's peak, as single points on its structures, strained to their own lattices, but for r²SCAN+rVV10, which is on r²SCAN's. HSE06 repeated the relaxed work on the unstrained structures and 16 k-points, with r²SCAN's change to the finer mesh added. The other functionals had the starting moments of r²SCAN's magnetic states, and tried no others. Bader's charges are from critic2. Neighbours are listed out to 2.89 Å, or to 1.22 times the nearest one's distance if that is more, and gaps are those on the k-mesh. There is no spin–orbit coupling, zero-point motion or temperature.", "known_errors": "On the cases calculated so far, the main method missed its check against published measurements, most of them taken from abstracts or at second hand: Griffith's toughness was off by 31% (0.18 MPa√m) at the median of 37 measured planes of brittle crystals, and too low in 25, and the order was right in 92% of the pairs whose measurements differ by over 30%. The plane of lowest toughness was one that is seen to cleave most readily in 36 of 47 crystals. In a sample of planes, a finer k-mesh or a thicker slab moved the work by under 1%, but by 3% where a face reconstructs deeply. Single points in a second code, our DFT code, on the same structures gave most works within 2%, and all within about 4%. With dispersion a slab still attracts its images: twice the vacuum raised such functionals' works by up to 0.013 J/m², which is 3% of a layered crystal's. A harder search of the wider cells was then added wherever a wider form competes, except in metallic elements, but such a plane may have a still lower one. The traction is that of the cut of the lowest rigid work, and on the learned potential another cut's peak is over 10% lower in 4% of planes.", "doubts": ["Some of these results are doubtful; see the notes after them."], "rigid_work_of_separation_J_per_m2": {"r2SCAN": 5.38, "PBEsol": 5.08, "r2SCAN+rVV10": 5.61}, "relaxed_work_of_separation_J_per_m2": {"r2SCAN": 5.26, "PBEsol": 5.06, "r2SCAN+rVV10": 5.49, "HSE06": 5.33}, "relaxed_work_of_separation_in_a_wider_cell_J_per_m2": {"r2SCAN": 3.03, "PBEsol": 2.79, "r2SCAN+rVV10": 3.28, "HSE06": 2.92}, "agreement_on_the_lowest_work": "The methods span 0.49 J/m², or 16% of their mean size.", "peak_traction_GPa": {"r2SCAN": 35.0, "PBEsol": 31.8, "r2SCAN+rVV10": 35.3}, "agreement_on_the_traction": "The methods span 3.5 GPa, or 10% of their mean size.", "opening_at_the_peak_r2SCAN_ang": 0.76, "Griffith_toughness_r2SCAN_MPa_sqrt_m": [0.63, 0.64], "stiffness_along_the_normal_r2SCAN_GPa": 138, "cut": {"bonds_broken_in_the_cell": "2 Al–P of 2.37 Å", "outermost_atoms": "1 Al on the upper face and 1 P on the lower", "gap_between_its_atomic_planes_ang": 1.37, "bonds_broken_per_nm2": 13.3, "rigid_work_per_broken_bond_r2SCAN_eV": 2.51}, "perfect_crystal_r2SCAN": {"space_group": "F-43m (216)", "conventional_cell_to_which_the_indices_refer": {"a_ang": 5.474}, "gap_eV": 1.92, "atoms": [{"element": "P", "neighbours_ang": "4 Al at 2.370", "bader_charge_e": -2.12}, {"element": "Al", "neighbours_ang": "4 P at 2.370", "bader_charge_e": 2.12}]}, "rigid_opening_r2SCAN": {"columns": ["opening_ang", "energy_J_per_m2", "traction_GPa", "gap_eV", "largest_moment_muB"], "rows": ["0 | 0.0 | 0.0 | 1.92 | –", "0.15 | 0.092 | 11.8 | 1.8 | –", "0.3 | 0.345 | 21.5 | 1.5 | –", "0.45 | 0.725 | 28.6 | 0.96 | –", "0.6 | 1.193 | 33.4 | 0.39 | –", "0.76 | 1.749 | 35.0 | 0.0 | –", "0.8 | 1.889 | 34.9 | 0.0 | –", "1.05 | 2.724 | 31.4 | 0.0 | –", "1.4 | 3.696 | 23.1 | 0.0 | –", "1.9 | 4.516 | 11.0 | 0.0 | 0.14", "2.6 | 4.957 | 3.67 | 0.0 | 0.2", "3.6 | 5.183 | 1.28 | 0.0 | 0.22", "apart | 5.375 | – | 0.0 | 0.18"]}, "starts_on_the_coarser_mesh_r2SCAN": [{"start": "the rigid cut", "work_J_per_m2": 5.4}, {"start": "the potential's lowest", "work_J_per_m2": 5.45}, {"start": "a trial of moments", "work_J_per_m2": 5.33}, {"start": "a shake of the best", "work_J_per_m2": 5.26, "ended": "as the one given"}, {"start": "the potential's lowest", "cells": 2, "cut": "another, which is stepped", "work_J_per_m2": 3.03, "ended": "as the one given"}, {"start": "the potential's lowest", "cells": 2, "cut": "another, which is stepped", "work_J_per_m2": 3.08}, {"start": "the potential's lowest", "cells": 2, "work_J_per_m2": 3.44}, {"start": "a trial of moments", "cells": 2, "work_J_per_m2": 3.39}, {"start": "a trial of moments on every atom", "cells": 2, "work_J_per_m2": 3.39}, {"start": "a shake of the best", "cells": 2, "cut": "another, which is stepped", "work_J_per_m2": 3.03}], "relaxed_slab_r2SCAN": {"slab_gap_eV": 0.0, "work_function_eV": {"upper_face": 4.42, "lower_face": 6.24}, "moment_muB_per_cell": 1.55, "outermost_atoms_of_the_upper_face": [{"element": "Al", "depth_ang": 0.0, "moved_outwards_ang": 0.02, "moved_sideways_ang": 0.01, "neighbours_ang": "2 P at 2.380", "bader_charge_e": 1.1, "moment_muB": 0.16}, {"element": "P", "depth_ang": 1.39, "moved_outwards_ang": 0.01, "moved_sideways_ang": 0.0, "neighbours_ang": "4 Al at 2.381", "bader_charge_e": -2.12, "moment_muB": 0.05}], "outermost_atoms_of_the_lower_face": [{"element": "P", "depth_ang": 0.0, "moved_outwards_ang": -0.08, "moved_sideways_ang": 0.35, "neighbours_ang": "2 Al at 2.347", "bader_charge_e": -1.12, "moment_muB": 0.12}, {"element": "Al", "depth_ang": 1.28, "moved_outwards_ang": 0.01, "moved_sideways_ang": 0.01, "neighbours_ang": "2 P at 2.347, 1 P at 2.379, 1 P at 2.401", "bader_charge_e": 2.1, "moment_muB": -0.01}], "structure": {"cell_ang": [[3.871, 0.0, 0.0], [0.0, 3.871, 0.0], [0.0, 0.0, 30.3]], "atoms_ang": ["P -1.588 0.000 6.325", "Al 1.930 1.935 7.605", "P 0.008 1.935 9.007", "Al 3.872 3.871 10.355", "P 1.937 3.871 11.739", "Al 5.806 5.806 13.093", "P 3.871 5.806 14.461", "Al 7.741 7.741 15.830", "P 5.806 7.741 17.198", "Al 9.678 9.677 18.553", "P 7.743 9.677 19.937", "Al 11.615 11.612 21.290", "P 9.680 11.612 22.679", "Al 13.541 13.547 24.065"]}}, "slab_in_the_wider_cell_r2SCAN": {"cell": "5.47 × 5.47 Å", "sort": "a stepped cut, which shares the atoms otherwise between the sides", "slab_gap_eV": 1.42, "ionisation_energy_of_the_highest_filled_level_which_may_be_a_surface_state_eV": 5.76, "outermost_atoms_of_either_face": [{"element": "Al", "depth_ang": 0.0, "neighbours_ang": "2 P at 2.186", "bader_charge_e": 1.87}, {"element": "P", "depth_ang": 0.05, "neighbours_ang": "1 Al at 2.186, 2 Al at 2.412", "bader_charge_e": -1.95}, {"element": "Al", "depth_ang": 1.46, "neighbours_ang": "2 P at 2.381, 2 P at 2.412", "bader_charge_e": 2.09}], "structure": {"cell_ang": [[3.871, -3.871, 0.0], [3.871, 3.871, 0.0], [0.0, 0.0, 31.7]], "atoms_ang": ["P -4.122 -1.935 7.555", "P 0.249 -1.935 7.555", "Al -1.936 -1.935 7.508", "Al -0.001 -3.870 8.973", "P -5.807 -3.881 10.360", "P -1.936 -3.859 10.360", "Al -3.872 -3.870 8.972", "Al -1.936 -5.806 11.717", "P -7.747 -5.806 13.094", "P -3.867 -5.806 13.094", "Al -5.807 -5.806 11.735", "Al -3.872 -7.741 14.461", "P -9.678 -7.741 15.829", "P -5.807 -7.741 15.829", "Al -7.742 -7.741 14.461", "Al -5.807 -9.676 17.198", "P -11.613 -9.681 18.565", "P -7.742 -9.672 18.565", "Al -9.678 -9.676 17.198", "Al -7.742 -11.612 19.924", "P -13.559 -11.612 21.299", "P -9.666 -11.612 21.299", "Al -11.613 -11.612 19.942", "Al -9.678 -13.547 22.686", "P -15.484 -13.797 24.103", "P -11.613 -13.297 24.103", "Al -13.548 -13.547 22.686", "Al -11.613 -15.482 24.150"]}}, "notes_on_the_results": {"doubts": ["From either of two starts, a single point for PBEsol's value kept under half the moments of the state that it repeats, so it may be another magnetic state's.", "The narrow slab relaxed without the dipole correction, though its faces' levels differ by 1.8 eV. With it its ions would move a little, and those levels with them.", "The cut's two faces differ, and charge or a field can pass between them through so thin a slab. The work may then depend on its thickness. The rigid cut has no gap, as is usual for a polar cut, whose work may be much lower with a stepped cut in a larger cell than was searched."]}, "run_times": ["r²SCAN relaxation of the crystal, in VASP (2 atoms): 135 s on 16 vCPUs (AMD EPYC).", "a search of cuts and their faces on the learned potential PET-MAD (14 atoms): 112 s on 16 vCPUs (Intel Xeon).", "r²SCAN relaxation of a slab, in VASP, 10 runs (14 to 28 atoms): 133 to 1,335 s each on 16 vCPUs (AMD EPYC, Intel Xeon).", "r²SCAN trial of moments, in VASP, 2 runs (14 atoms): 305 to 340 s each on 16 vCPUs (AMD EPYC).", "r²SCAN relaxation of a slab, from a shake, in VASP, 2 runs (14 to 28 atoms): 748 to 1,663 s each on 16 vCPUs (Intel Xeon).", "r²SCAN single point of the closed cell, in VASP, 2 runs (14 atoms): 43 to 123 s each on 16 vCPUs (AMD EPYC, Intel Xeon).", "r²SCAN single point of a slab, in VASP, 7 runs (14 to 28 atoms): 166 to 1,633 s each on 16 vCPUs (AMD EPYC, Intel Xeon).", "r²SCAN single point of a partly opened cut, in VASP, 11 runs (14 atoms): 124 to 2,528 s each on 16 vCPUs (AMD EPYC, Intel Xeon).", "PBEsol relaxation of the crystal, in VASP (2 atoms): 14 s on 16 vCPUs (Intel Xeon).", "PBEsol single point of the closed cell, in VASP (14 atoms): 33 s on 16 vCPUs (AMD EPYC).", "PBEsol single point of a slab, in VASP, 7 runs (14 to 28 atoms): 170 to 578 s each on 16 vCPUs (AMD EPYC, Intel Xeon).", "PBEsol single point of a partly opened cut, in VASP (14 atoms): 47 s on 16 vCPUs (Intel Xeon).", "r²SCAN+rVV10 single point of the closed cell, in VASP (14 atoms): 72 s on 16 vCPUs (AMD EPYC).", "r²SCAN+rVV10 single point of a slab, in VASP, 4 runs (14 to 28 atoms): 595 to 1,615 s each on 16 vCPUs (AMD EPYC).", "r²SCAN+rVV10 single point of a partly opened cut, in VASP (14 atoms): 219 s on 16 vCPUs (Intel Xeon).", "HSE06 single point of the closed cell, in VASP (14 atoms): 291 s on 32 vCPUs (AMD EPYC).", "HSE06 single point of a slab, in VASP, 5 runs (14 to 28 atoms): 874 to 3,599 s each on 32 vCPUs (AMD EPYC, Intel Xeon).", "a search of faces in a wider cell on the learned potential PET-MAD, 8 runs (28 to 56 atoms): 588 to 7,552 s each on 16 vCPUs (AMD EPYC, Intel Xeon).", "r²SCAN phonons and stiffness of the unstrained crystal, in VASP (32 atoms): 1,098 s on 32 vCPUs (AMD EPYC)."]}